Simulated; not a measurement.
{"formula": "BaSrZnAs2", "space_group": "Cmc2_1", "property": "Seebeck coefficient against doping and temperature", "of": {"carriers": "electrons"}, "method": {"name": "Boltzmann equation at a constant relaxation time, on r²SCAN's bands with spin–orbit coupling and without rVV10", "program": "The DFT code and BoltzTraP2 26.3.1", "known_error": "In our tests on 18 doped crystals with gaps under 1 eV in r²SCAN, it missed 76 measured coefficients by 24 μV/K in the median, and nine in ten by under 100. Our checks add no k-points between the lines that a note describes, so a value can occasionally be off by several times what they show, above all where many bands cross near an edge, as in a supercell."}, "notes": ["Each mass is that of one parabolic band with as many electrons and the same conductivity or Seebeck coefficient. Those are of the electrons alone, and count the undoped crystal's own among them.", "The values without an axis are for grains of all orientations side by side.", "While one sign of carrier conducts, the coefficient depends on how the relaxation time changes with energy, and not on its length. The second set of values has scattering in proportion to the density of states, which in doped crystals missed measurements by more, nearly always falling short, and sometimes had the wrong sign.", "The highest power factor is sought among the dopings of 10¹⁷ to 10²¹ per cm³ that give the coefficient the carriers' own sign, and leave the Fermi level within 0.5 eV of the gap.", "Doping only moves the Fermi level in the static crystal's bands, which is crude at 10²¹ per cm³. Phonon drag and polarons are left out, and whether the crystal can be so doped or so heated isn't calculated."], "caution": "Some of these results are doubtful; see the notes after them.", "structure": {"cell": {"a": 4.407, "b": 17.105, "c": 7.53}, "sites": [["Ba", "4a", 0, 0.2059, 0], ["Sr", "4a", 0, 0.0292, 0.3151], ["Zn", "4a", 0, 0.4111, 0.1651], ["As", "4a", 0, 0.1594, 0.5867], ["As", "4a", 0, 0.4416, 0.5227]], "relaxed_in": "r²SCAN+rVV10", "starting_structure": "a guess, made by putting other elements into another crystal's structure, and relaxing or resizing it with learned potentials"}, "values": {"net_doping_per_cm3": [1e+18, 1e+19, 1e+20, 1e+21], "seebeck_coefficient_microvolt_per_K": {"300 K": [-399, -217, -78, -20], "600 K": [-505, -310, -135, -41], "900 K": [-485, -364, -180, -62]}, "seebeck_coefficient_with_scattering_by_density_of_states_microvolt_per_K": {"300 K": [-286, -127, -47, -13], "600 K": [-420, -232, -89, -8], "900 K": [-439, -294, -124, -7]}, "seebeck_coefficient_by_axis_microvolt_per_K": {"a": {"300 K": [-423, -235, -86, -20], "600 K": [-521, -325, -146, -40], "900 K": [-507, -378, -191, -60]}, "b": {"300 K": [-355, -174, -20, null], "600 K": [-442, -247, -70, null], "900 K": [-360, -306, -137, -135]}, "c": {"300 K": [-385, -208, -77, -9], "600 K": [-496, -302, -127, -20], "900 K": [-476, -350, -164, -41]}}, "conductivity_over_relaxation_time_1e18_per_ohm_m_s": {"300 K": [0.1, 0.94, 7.6, 44], "600 K": [0.081, 0.8, 7.0, 43], "900 K": [0.082, 0.7, 6.4, 41]}, "conductivity_over_relaxation_time_by_axis_1e18_per_ohm_m_s": {"a": {"300 K": [0.15, 1.5, 14, 100], "600 K": [0.14, 1.4, 14, 97], "900 K": [0.15, 1.3, 13, 92]}, "b": {"300 K": [0.052, 0.44, 1.8, null], "600 K": [0.028, 0.26, 1.4, null], "900 K": [0.022, 0.17, 1.2, 9.7]}, "c": {"300 K": [0.097, 0.88, 6.7, 24], "600 K": [0.073, 0.71, 6.0, 23], "900 K": [0.07, 0.6, 5.3, 23]}}, "undoped_seebeck_coefficient_microvolt_per_K": {"600 K": -198, "900 K": -152}, "undoped_seebeck_coefficient_with_scattering_by_density_of_states_microvolt_per_K": {"600 K": -265, "900 K": -238}, "undoped_seebeck_coefficient_by_axis_microvolt_per_K": {"a": {"600 K": -210, "900 K": -208}, "b": {"600 K": 77, "900 K": 132}, "c": {"600 K": -323, "900 K": -156}}, "undoped_conductivity_over_relaxation_time_1e18_per_ohm_m_s": {"600 K": 0.0013, "900 K": 0.037}, "undoped_conductivity_over_relaxation_time_by_axis_1e18_per_ohm_m_s": {"a": {"600 K": 0.0023, "900 K": 0.067}, "b": {"600 K": 0.00059, "900 K": 0.014}, "c": {"600 K": 0.0011, "900 K": 0.031}}, "undoped_carriers_of_each_sign_per_cm3": {"600 K": 1e+16, "900 K": 3.3e+17}, "fermi_level_above_the_conduction_band_bottom_eV": {"300 K": [-0.04, 0.03, 0.14, 0.5], "600 K": [-0.16, -0.04, 0.12, 0.49], "900 K": [-0.3, -0.12, 0.09, 0.47]}, "conductivity_mass_in_electron_masses": {"300 K": [0.28, 0.3, 0.37, 0.64], "600 K": [0.35, 0.35, 0.4, 0.65], "900 K": [0.4, 0.4, 0.44, 0.68]}, "seebeck_mass_in_electron_masses": {"300 K": [0.48, 0.52, 0.58, 0.67], "600 K": [0.55, 0.55, 0.57, 0.69], "900 K": [0.57, 0.57, 0.58, 0.71]}, "highest_power_factor_over_relaxation_time_1e10_W_per_m_K2_s": {"300 K": 5.4, "600 K": 13, "900 K": 21}, "doping_at_that_power_factor_per_cm3": {"300 K": 4e+19, "600 K": 8e+19, "900 K": 1e+20}, "seebeck_coefficient_at_that_power_factor_microvolt_per_K": {"300 K": -131, "600 K": -153, "900 K": -153}, "gap_of_these_bands_eV": 0.82}, "ground_state": {"method": "r²SCAN+rVV10", "program": "dft", "energy_above_hull_meV_per_atom": 0, "magnetic_order": "none"}, "notes_on_the_results": {"notes": ["The undoped crystal's own electrons and holes change the coefficient by 10 μV/K or more up to 10¹⁸ per cm³ at 900 K, and the second set's often at heavier doping and lower temperature too. Those values hang on the gap, and on giving electrons and holes the same relaxation time. r²SCAN usually makes a gap too narrow. HSE06 gives these bands a gap of 1.08 eV.", "The bands have a gap of 0.82 eV, against a gap of 0.86 eV without spin–orbit coupling.", "Within 0.3 eV of their bottom, the conduction bands have minima at Γ (one valley) and at the zone-boundary point k = (0, 1, 0) (one valley, 0.03 eV higher). Here k is in the reciprocal axes of the conventional cell. Valleys with a barrier of under 15 meV between them count as one. Where two bands cross, the interpolation can make the crossing look like a valley.", "The sums count the calculated bands' states within 1.2 eV of the band edges, with BoltzTraP2's limit on the Fermi function's argument (fd._FD_XMAX) set to 60. For the second set, our script finds the mean squared velocity at each energy in bins of 0.005 meV, on up to eight randomly shifted k-meshes.", "BoltzTraP2 interpolated the bands from 302 k-points that symmetry leaves distinct, and misses further points near the edges by about 1 meV. The crystal's lattice planes lie up to 8.6 Å apart, so each k-point near a band edge was put on a line of 16 across the zone, at right angles to those planes. As a check, the sums were repeated with lines of half as many, and with a Fourier series that is smoother from one line to the next, each time with other random shifts. That changes the given tables of Seebeck coefficients and conductivities by 4% or less, with a coefficient's size taken as at least 86 μV/K and at most 500. Any that it changes by over 5%, or doesn't give, is null, as is an axis's coefficient wherever its conductivity is. So is any mass or power factor that rests on one, or itself changes by over 10%, or whose best doping isn't settled.", "The undoped values hang on the gap, and the coefficient above all on the assumption that electrons and holes have the same relaxation time. At 600 K they hold only for a perfect crystal, since a real one's defects can outnumber so few carriers. At 300 K so few carriers cross the gap that they aren't given.", "The remaining notes are on the crystal's structure and ground state.", "At its size, the gap in r²SCAN+rVV10 is typically 20 to 40% too narrow, by our tests, and can be under half the real one."]}, "run_times": {"this_property": ["r²SCAN single point, 2 runs (10 atoms): 12 s (45 k-points) and 23 s (160 k-points) on 4 vCPUs (AMD EPYC).", "r²SCAN single point with band energies (10 atoms, 80 k-points, bands at 83 k-points): 16 s on 16 vCPUs (AMD EPYC).", "r²SCAN single point with band energies (10 atoms, 80 k-points, bands at 4 k-points): 13 s on 4 vCPUs (AMD EPYC).", "r²SCAN+SOC single point with band energies, 4 runs (10 atoms, 80 k-points): from 21 s (bands at 4 k-points) to 43 s (bands at 57 k-points) on 16 vCPUs (AMD EPYC), summing to 2.3 min.", "r²SCAN+SOC single point with band energies (10 atoms, 80 k-points, bands at 177 k-points): 5.1 min on 16 vCPUs (Intel Xeon).", "BoltzTraP2, band interpolation and Boltzmann transport, 3 runs (10 atoms, 20 bands): from 31 s (302 irreducible k-points) to 48 s (219 irreducible k-points) on 4 vCPUs (AMD EPYC), summing to 1.9 min.", "BoltzTraP2, band interpolation and search for valleys (10 atoms, 20 bands, 131 irreducible k-points): 11 s on 4 vCPUs (AMD EPYC).", "Together these used 2.2 vCPU-hours."]}}